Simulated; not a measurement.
{"formula": "BaYGe4N7", "space_group": "P6_3mc", "property": "infrared spectrum", "method": {"name": "r²SCAN, from the harmonic vibrations at Γ and the Born charges", "program": "dft", "known_error": "In our tests of r²SCAN on 200 measured infrared and Raman lines of 41 crystals, half of the frequencies were within 1.6% and nine in ten within 7%, soft ones worst, but no intensity was compared with a measurement."}, "notes": ["By symmetry, the optical modes are 13E2, seen in Raman spectra alone; 9A1 + 12E1, seen in both Raman and infrared spectra; and 3A2 + 10B1 + 3B2, seen in neither.", "Only a few kinds of bond are examined in naming a mode's motion, so it may also stretch others.", "The lines are at their harmonic, transverse frequencies. Stability away from Γ wasn't calculated. Intensities are areas, averaged over directions and for a mole of the formula as it's written. A relative one has the largest as 100, and is null where symmetry forbids the line. Brackets give the direction of the field that is absorbed. Only the main shares of the kinetic energy are given.", "The remaining notes are on the crystal's structure and ground state.", "The gap in r²SCAN is typically 20 to 30% too narrow, by our tests."], "caution": "Some of these results are doubtful; see the notes after them.", "values": {"infrared_active_lines": 21, "strongest_line_cm-1": 644, "its_intensity_km_per_mol": 2499, "total_intensity_km_per_mol": 14201, "highest_polar_longitudinal_frequency_cm-1": 861, "lines": [{"frequency_cm-1": 51, "symmetry": "B2", "relative_intensity": null, "raman_active": false, "kinetic_energy": "N 66%, Ge 34%"}, {"frequency_cm-1": 81, "symmetry": "E2", "relative_intensity": null, "raman_active": true, "kinetic_energy": "Ba 92%"}, {"frequency_cm-1": 92, "symmetry": "A2", "relative_intensity": null, "raman_active": false, "kinetic_energy": "N 64%, Ge 36%"}, {"frequency_cm-1": 96, "symmetry": "B1", "relative_intensity": null, "raman_active": false, "kinetic_energy": "Ba 95%"}, {"frequency_cm-1": 97, "symmetry": "E1 (⊥ c)", "relative_intensity": 9, "raman_active": true, "kinetic_energy": "Ba 76%, Ge 16%"}, {"frequency_cm-1": 101, "symmetry": "A1 (∥ c)", "relative_intensity": 4, "raman_active": true, "kinetic_energy": "Ba 76%, Ge 16%"}, {"frequency_cm-1": 104, "symmetry": "E2", "relative_intensity": null, "raman_active": true, "kinetic_energy": "Ge 60%, N 23%, Y 15%"}, {"frequency_cm-1": 135, "symmetry": "E2", "relative_intensity": null, "raman_active": true, "kinetic_energy": "Ge 45%, Y 33%, N 17%"}, {"frequency_cm-1": 159, "symmetry": "E1 (⊥ c)", "relative_intensity": 0, "raman_active": true, "kinetic_energy": "Ge 37%, N 34%, Y 29%"}, {"frequency_cm-1": 162, "symmetry": "E2", "relative_intensity": null, "raman_active": true, "kinetic_energy": "Ge 81%"}, {"frequency_cm-1": 181, "symmetry": "B1", "relative_intensity": null, "raman_active": false, "kinetic_energy": "Y 52%, Ge 39%"}, {"frequency_cm-1": 186, "symmetry": "E1 (⊥ c)", "relative_intensity": 4, "raman_active": true, "kinetic_energy": "N 42%, Y 34%, Ge 24%"}, {"frequency_cm-1": 195, "symmetry": "E1 (⊥ c)", "relative_intensity": 6, "raman_active": true, "kinetic_energy": "Ge 87%"}, {"frequency_cm-1": 201, "symmetry": "A1 (∥ c)", "relative_intensity": 4, "raman_active": true, "kinetic_energy": "Y 74%, Ge 23%"}, {"frequency_cm-1": 202, "symmetry": "A2", "relative_intensity": null, "raman_active": false, "kinetic_energy": "Ge 52%, N 48%"}, {"frequency_cm-1": 204, "symmetry": "B2", "relative_intensity": null, "raman_active": false, "kinetic_energy": "Ge 54%, N 46%"}, {"frequency_cm-1": 205, "symmetry": "B1", "relative_intensity": null, "raman_active": false, "kinetic_energy": "Ge 65%, Y 18%, N 15%"}, {"frequency_cm-1": 219, "symmetry": "E2", "relative_intensity": null, "raman_active": true, "kinetic_energy": "N 58%, Y 23%, Ge 19%"}, {"frequency_cm-1": 258, "symmetry": "B1", "relative_intensity": null, "raman_active": false, "kinetic_energy": "Ge 70%, Y 21%"}, {"frequency_cm-1": 263, "symmetry": "E2", "relative_intensity": null, "raman_active": true, "kinetic_energy": "Ge 53%, N 40%"}, {"frequency_cm-1": 272, "symmetry": "E1 (⊥ c)", "relative_intensity": 29, "raman_active": true, "kinetic_energy": "Ge 61%, N 32%"}, {"frequency_cm-1": 291, "symmetry": "E1 (⊥ c)", "relative_intensity": 30, "raman_active": true, "kinetic_energy": "Ge 47%, N 43%"}, {"frequency_cm-1": 305, "symmetry": "A1 (∥ c)", "relative_intensity": 32, "raman_active": true, "kinetic_energy": "Ge 57%, N 36%"}, {"frequency_cm-1": 316, "symmetry": "E2", "relative_intensity": null, "raman_active": true, "kinetic_energy": "Ge 54%, N 34%"}, {"frequency_cm-1": 337, "symmetry": "A1 (∥ c)", "relative_intensity": 0, "raman_active": true, "kinetic_energy": "Ge 96%"}, {"frequency_cm-1": 362, "symmetry": "E1 (⊥ c)", "relative_intensity": 23, "raman_active": true, "kinetic_energy": "N 62%, Ge 35%"}, {"frequency_cm-1": 363, "symmetry": "E2", "relative_intensity": null, "raman_active": true, "kinetic_energy": "N 63%, Ge 36%"}, {"frequency_cm-1": 371, "symmetry": "B1", "relative_intensity": null, "raman_active": false, "kinetic_energy": "Ge 84%"}, {"frequency_cm-1": 394, "symmetry": "A1 (∥ c)", "relative_intensity": 11, "raman_active": true, "kinetic_energy": "N 54%, Ge 43%"}, {"frequency_cm-1": 424, "symmetry": "B1", "relative_intensity": null, "raman_active": false, "kinetic_energy": "N 79%, Ge 21%"}, {"frequency_cm-1": 496, "symmetry": "E2", "relative_intensity": null, "raman_active": true, "kinetic_energy": "N 95%", "motion": "stretches Ge–N"}, {"frequency_cm-1": 505, "symmetry": "E1 (⊥ c)", "relative_intensity": 70, "raman_active": true, "kinetic_energy": "N 93%", "motion": "stretches Ge–N"}, {"frequency_cm-1": 580, "symmetry": "A1 (∥ c)", "relative_intensity": 85, "raman_active": true, "kinetic_energy": "N 90%", "motion": "stretches Ge–N"}, {"frequency_cm-1": 615, "symmetry": "B1", "relative_intensity": null, "raman_active": false, "kinetic_energy": "N 94%", "motion": "stretches Ge–N"}, {"frequency_cm-1": 621, "symmetry": "E2", "relative_intensity": null, "raman_active": true, "kinetic_energy": "N 86%", "motion": "stretches Ge–N"}, {"frequency_cm-1": 629, "symmetry": "E1 (⊥ c)", "relative_intensity": 24, "raman_active": true, "kinetic_energy": "N 89%", "motion": "stretches Ge–N"}, {"frequency_cm-1": 644, "symmetry": "E1 (⊥ c)", "relative_intensity": 100, "raman_active": true, "kinetic_energy": "N 85%", "motion": "stretches Ge–N"}, {"frequency_cm-1": 650, "symmetry": "E2", "relative_intensity": null, "raman_active": true, "kinetic_energy": "N 86%", "motion": "stretches Ge–N"}, {"frequency_cm-1": 683, "symmetry": "A1 (∥ c)", "relative_intensity": 33, "raman_active": true, "kinetic_energy": "N 95%", "motion": "stretches Ge–N"}, {"frequency_cm-1": 687, "symmetry": "B2", "relative_intensity": null, "raman_active": false, "kinetic_energy": "N 88%", "motion": "stretches Ge–N"}, {"frequency_cm-1": 689, "symmetry": "A2", "relative_intensity": null, "raman_active": false, "kinetic_energy": "N 88%", "motion": "stretches Ge–N"}, {"frequency_cm-1": 715, "symmetry": "B1", "relative_intensity": null, "raman_active": false, "kinetic_energy": "N 96%", "motion": "stretches Ge–N"}, {"frequency_cm-1": 725, "symmetry": "E2", "relative_intensity": null, "raman_active": true, "kinetic_energy": "N 90%", "motion": "stretches Ge–N"}, {"frequency_cm-1": 729, "symmetry": "A1 (∥ c)", "relative_intensity": 0, "raman_active": true, "kinetic_energy": "N 99%", "motion": "stretches Ge–N"}, {"frequency_cm-1": 744, "symmetry": "E1 (⊥ c)", "relative_intensity": 84, "raman_active": true, "kinetic_energy": "N 92%", "motion": "stretches Ge–N"}, {"frequency_cm-1": 763, "symmetry": "B1", "relative_intensity": null, "raman_active": false, "kinetic_energy": "N 93%", "motion": "stretches Ge–N"}, {"frequency_cm-1": 782, "symmetry": "E1 (⊥ c)", "relative_intensity": 4, "raman_active": true, "kinetic_energy": "N 93%", "motion": "stretches Ge–N"}, {"frequency_cm-1": 789, "symmetry": "E2", "relative_intensity": null, "raman_active": true, "kinetic_energy": "N 95%", "motion": "stretches Ge–N"}, {"frequency_cm-1": 833, "symmetry": "A1 (∥ c)", "relative_intensity": 17, "raman_active": true, "kinetic_energy": "N 97%", "motion": "stretches Ge–N"}, {"frequency_cm-1": 857, "symmetry": "B1", "relative_intensity": null, "raman_active": false, "kinetic_energy": "N 93%", "motion": "stretches Ge–N"}]}, "structure": {"cell": {"a": 6.288, "c": 10.272}, "sites": [["Ba", "2b", "1/3", "2/3", 0], ["Y", "2b", "1/3", "2/3", 0.3724], ["Ge", "2a", 0, 0, 0.448], ["Ge", "6c", 0.1734, 0.8266, 0.6828], ["N", "2a", 0, 0, 0.2563], ["N", "6c", 0.1581, 0.8419, 0.5053], ["N", "6c", 0.4933, 0.5067, 0.7398]], "relaxed_in": "r²SCAN", "starting_structure": "a guess, made by putting other elements into another crystal's structure, and relaxing or resizing it with learned potentials"}, "ground_state": {"method": "r²SCAN", "program": "dft", "energy_above_hull_meV_per_atom": 0, "magnetic_order": "none"}, "notes_on_the_results": {"notes": ["The second strongest line, at 580 cm⁻¹, is 85% as strong as the strongest, so a small error could make them change places.", "The Born charges, as means over directions and each element's atoms, are 2.67 for Ba, 4.22 for Y, 3.18 for Ge and −2.80 for N. A line's dipole needn't follow from the mean Born charges, since their principal values run from −3.27 to −2.11 for N."]}, "run_times": {"this_property": ["r²SCAN DFPT Γ-point phonons, permittivity and Born charges with their ground state (26 atoms, 75 k-points, further k-points of its own for the field's response): 3.2 min on 16 vCPUs (Intel Xeon)."]}}